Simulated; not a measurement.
{"material": "I4/m Zr₅Te₄(100) on P6₃/mmc BN(0001)", "family": "metals on semiconductors and insulators", "design": {"substrate": "BN", "film": "Zr5Te4", "fit": 1}, "method": "One abrupt interface between two stoichiometric slabs in vacuum, at 0 K, with the film strained to the substrate. Indices are on the axes of each space group's standard setting. Each crystal was relaxed beforehand in r²SCAN+rVV10 in VASP. The learned potential PET-MAD ranked its faces and endings, and with D3 chose the arrangement, and but for magnetic metals and some other magnets set the film's thinning and inner displacements and each slab's far face, which DFT holds as they are. r²SCAN+rVV10 in our DFT code (PAW, 480 eV, dipole correction) relaxed up to 6 Å on each side of the interface, and the same atoms of each slab alone, for up to three pairs of endings. The values are those of the pair with the highest work of separation less the cost of its two cuts, which is the potential's less what the bare slabs gain in DFT. Band edges are those of the unstrained bulk crystals in HSE06, plus any spin–orbit shift from r²SCAN in VASP, lined up by the atoms' potentials in each slab's middle, and followed to the interface along any field there.", "check_against_measurements": {"summary": "The barriers were compared with published measurements on 249 pairs, whatever face was measured and with a pair's two barriers related by its measured gap, and were 0.45 eV off for electrons and 0.53 for holes (root mean square), with the largest misses on wide gaps. Their differences between two substrates under one metal beat predicting none, though for electrons only narrowly without the gaps of over 5 eV, but those between two metals on one substrate didn't: they were 0.44 eV off against 0.38, though 70% of those measured at 0.2 eV or more had the right sign. The works were compared with those of 62 pairs, mostly from liquid drops on ceramics or glass and then raised by 28% (the median by which the solid metals' calculated surface energies exceed their liquids' measured surface tensions), and were 0.76 J/m² too high on average, most of all on nitrides, SiC and diamond, and their differences were worse than predicting none (1.04 against 0.54 J/m²). The dipole is unchecked. Where two metals' barriers were calculated to differ by 0.65 eV or more, the measured difference was typically a third of that, so a ranking of metals is the calculation's, and may not hold in real contacts. The 25 electron barriers that were calculated at 0.6 eV or less, with 1.5 eV or more for holes, were 0.5 eV too low on average. About a fifth of the library was added after this comparison: most of its magnets, ordered alloys and semimetals, every crystal of over 24 atoms, and those with Pr, Nd or a noble gas. Eleven electron barriers with those metals, seven of them Cr's, were then 0.77 eV off, or 0.43 without Cr on BN, which was 2.2 eV too low. Three more were stopped unfinished.", "properties": {"electron barrier": {"bar": "missed, with an error in a change of substrate of 0.63 eV, against a bar of 0.40 and 1.31 for predicting no change", "least_change_taken_as_resolved": "0.65 eV"}, "hole barrier": {"bar": "missed, with an error in a change of substrate of 0.80 eV, against a bar of 0.40 and 1.71 for predicting no change", "least_change_taken_as_resolved": "0.8 eV"}}, "failed": {"a barrier's change between two metals on one substrate": "an error of 0.44 eV, against a bar of 0.40 and 0.38 for predicting no change", "work of separation": "an error in a change of 1.04 J/m², against a bar of 0.45 and 0.54 for predicting no change"}}, "known_limit": "Against measurements of liquid metals on crystals with a gap, this method's works of separation did worse than predicting no change. They are those of ideal, clean faces, and can be many times the measured ones, above all on diamond, SiC and nitrides.", "warnings": ["Nothing tests how far the two crystals would react in time, or whether this interface could be grown. Other faces, endings or oxygen contents can give very different values."], "substrate": {"formula": "BN", "space_group": "P6_3/mmc", "lattice_lengths_A": [2.502, 2.502, 6.471], "face": "(0001)", "cells_in_the_ending": 1, "outer_planes_before_relaxing": "BN, BN at 3.2 Å", "on_the_relaxed_bare_face": "each element's outermost atom lies at a depth of 0.0 Å for N and 0.0 Å for B", "hse06_gap_eV": 5.52, "r2scan_rvv10_gap_without_spin_orbit_coupling_eV": 4.72, "spin_orbit_coupling_included": false, "bare_ionisation_energy_eV": 6.64, "bare_electron_affinity_eV": 1.13}, "film": {"formula": "Zr5Te4", "space_group": "I4/m", "lattice_lengths_A": [10.804, 10.804, 3.87], "face": "(100)", "cells_in_the_ending": 1, "outer_planes_before_relaxing": "Te, Zr at 1.0 Å, Zr at 1.6 Å, Te at 2.5 Å", "on_the_relaxed_bare_face": "each element's outermost atom lies at a depth of 0.0 Å for Te and 1.1 Å for Zr", "note": "The lattice lengths are the unstrained crystal's, and the bare levels the strained film's.", "bare_work_function_eV": 3.43}, "fit": "2 cells of Zr₅Te₄(100) on 15 of BN(0001), with [001] along [11-20], in 81.3 Å² and 234 atoms; the film is strained by +0.3% and −3.0% in the plane and +1.4% along its normal", "values": {"electron_barrier_eV": 2.23, "hole_barrier_eV": 3.29, "work_of_separation_J_per_m2": 0.2, "shortest_distance_across_A": 3.53, "interface_dipole_eV": 0.08}, "standard_errors": {}, "definitions": {"electron_barrier_eV": "The substrate's conduction edge less the Fermi level.", "hole_barrier_eV": "The Fermi level less the substrate's valence edge.", "work_of_separation_J_per_m2": "The energy to part the interface into two relaxed slabs, with the film still strained.", "shortest_distance_across_A": "The shortest distance between an atom of the substrate and one of the film.", "interface_dipole_eV": "How far joining raises the film's levels against the substrate's, from where a common vacuum level puts them."}, "search": ["the learned potential PET-MAD, with D3's dispersion, relaxed 32 placings, and has a work of separation of 0.21 J/m² for this one", "BN ends, before relaxing and in one cell of its face, in BN, BN at 3.2 Å", "Zr₅Te₄ ends, before relaxing and in one cell of its face, in Te, Zr at 1.0 Å, Zr at 1.6 Å, Te at 2.5 Å"], "other_endings": [], "bonding": "shortest distance across 3.53 Å (Te–N, the film's atom first); contacts within 1.17 times their covalent radii and 0.7 Å of both atoms' shortest: none", "structure": {"cell_A": [[-7.507, 0.0, 0.0], [3.753, -10.835, 0.0], [0.0, 0.0, 50.4]], "symbols": "B N B N B N B N B N B N B N B N B N B N B N B N B N B N B N B N B N B N B N B N B N B N B N B N B N B N B N B N B N B N B N B N B N B N B N B N B N B N B N B N B N B N B N B N B N B N B N B N B N B N B N B N B N B N B N B N B N B N B N B N B N B N B N B N B N B N B N B N B N B N B N B N B N B N B N B N B N B N B N B N B N B N B N B N B N B N B N B N B N B N Te Zr Zr Te Zr Te Zr Zr Te Te Zr Zr Te Zr Te Zr Zr Te Te Zr Zr Te Zr Te Zr Zr Te Te Zr Zr Te Zr Te Zr Zr Te Te Zr Zr Te Zr Te Zr Zr Te Te Zr Zr Te Zr Te Zr Zr Te", "substrate_atoms": 180, "positions_from_the_learned_potential_A": [[-2.49, -7.22, 6.71], [-1.23, -7.95, 6.71], [-1.26, -7.96, 10.03], [-2.51, -7.23, 10.03], [-2.5, -7.22, 13.4], [-1.25, -7.95, 13.4], [-1.25, -7.95, 16.63], [-2.5, -7.22, 16.63], [-2.49, -7.21, 19.98], [-1.24, -7.93, 19.98], [-1.24, -7.92, 23.26], [-2.49, -7.2, 23.24], [-3.74, -5.06, 6.71], [-2.49, -5.78, 6.71], [-2.51, -5.79, 10.03], [-3.76, -5.07, 10.03], [-3.75, -5.06, 13.4], [-2.5, -5.78, 13.4], [-2.5, -5.78, 16.63], [-3.75, -5.06, 16.63], [-3.74, -5.05, 19.98], [-2.49, -5.77, 19.98], [-2.49, -5.75, 23.29], [-3.75, -5.03, 23.32], [-4.99, -2.89, 6.71], [-3.74, -3.61, 6.71], [-3.76, -3.62, 10.03], [-5.01, -2.9, 10.03], [-5.0, -2.89, 13.4], [-3.75, -3.61, 13.4], [-3.75, -3.61, 16.63], [-5.0, -2.89, 16.63], [-4.99, -2.88, 19.99], [-3.74, -3.6, 19.99], [-3.74, -3.59, 23.36], [-5.0, -2.87, 23.38], [-6.24, -0.72, 6.71], [-4.99, -1.44, 6.71], [-5.01, -1.45, 10.03], [-6.27, -0.73, 10.03], [-6.26, -0.72, 13.4], [-5.0, -1.44, 13.4], [-5.0, -1.44, 16.63], [-6.26, -0.72, 16.63], [-6.24, -0.71, 20.0], [-4.99, -1.43, 20.0], [-5.0, -1.42, 23.37], [-6.25, -0.7, 23.36], [0.02, -7.22, 6.71], [1.27, -7.95, 6.71], [1.24, -7.96, 10.03], [-0.01, -7.23, 10.03], [-0.0, -7.22, 13.4], [1.25, -7.95, 13.4], [1.25, -7.95, 16.63], [-0.0, -7.22, 16.63], [0.01, -7.21, 19.98], [1.26, -7.94, 19.98], [1.26, -7.92, 23.27], [0.01, -7.2, 23.26], [-1.23, -5.06, 6.71], [0.02, -5.78, 6.71], [-0.01, -5.79, 10.03], [-1.26, -5.07, 10.03], [-1.25, -5.06, 13.4], [-0.0, -5.78, 13.4], [-0.0, -5.78, 16.63], [-1.25, -5.06, 16.63], [-1.24, -5.04, 19.98], [0.01, -5.77, 19.98], [0.01, -5.75, 23.3], [-1.24, -5.03, 23.33], [-2.49, -2.89, 6.71], [-1.23, -3.61, 6.71], [-1.26, -3.62, 10.03], [-2.51, -2.9, 10.03], [-2.5, -2.89, 13.4], [-1.25, -3.61, 13.4], [-1.25, -3.61, 16.63], [-2.5, -2.89, 16.63], [-2.49, -2.88, 19.99], [-1.24, -3.6, 19.99], [-1.24, -3.59, 23.36], [-2.49, -2.87, 23.37], [-3.74, -0.72, 6.71], [-2.49, -1.44, 6.71], [-2.51, -1.45, 10.03], [-3.76, -0.73, 10.03], [-3.75, -0.72, 13.4], [-2.5, -1.44, 13.4], [-2.5, -1.44, 16.63], [-3.75, -0.72, 16.63], [-3.74, -0.71, 20.0], [-2.49, -1.43, 20.0], [-2.49, -1.42, 23.36], [-3.74, -0.7, 23.36], [-1.23, -9.39, 6.71], [0.02, -10.11, 6.71], [-0.01, -10.12, 10.03], [-1.26, -9.4, 10.03], [-1.25, -9.39, 13.4], [-0.0, -10.11, 13.4], [-0.0, -10.11, 16.63], [-1.25, -9.39, 16.63], [-1.24, -9.38, 19.99], [0.01, -10.1, 19.99], [0.01, -10.09, 23.32], [-1.24, -9.37, 23.3], [-4.99, -7.22, 6.71], [-3.74, -7.95, 6.71], [-3.76, -7.96, 10.03], [2.49, -7.23, 10.03], [2.5, -7.22, 13.4], [-3.75, -7.95, 13.4], [-3.75, -7.95, 16.63], [2.5, -7.22, 16.63], [-4.99, -7.21, 19.98], [-3.74, -7.93, 19.98], [-3.74, -7.92, 23.26], [-4.99, -7.2, 23.27], [1.27, -5.06, 6.71], [-4.99, -5.78, 6.71], [-5.01, -5.79, 10.03], [1.24, -5.07, 10.03], [1.25, -5.06, 13.4], [-5.0, -5.78, 13.4], [-5.0, -5.78, 16.63], [1.25, -5.06, 16.63], [1.26, -5.04, 19.98], [-4.99, -5.77, 19.98], [-5.0, -5.76, 23.3], [1.26, -5.03, 23.32], [0.02, -2.89, 6.71], [-6.24, -3.61, 6.71], [1.24, -3.62, 10.03], [-0.01, -2.9, 10.03], [-0.0, -2.89, 13.4], [-6.26, -3.61, 13.4], [-6.26, -3.61, 16.63], [-0.0, -2.89, 16.63], [0.01, -2.88, 20.0], [-6.24, -3.6, 19.99], [-6.25, -3.59, 23.36], [0.01, -2.86, 23.37], [-1.23, -0.72, 6.71], [0.02, -1.44, 6.71], [-0.01, -1.45, 10.03], [-1.26, -0.73, 10.03], [-1.25, -0.72, 13.4], [-0.0, -1.44, 13.4], [-0.0, -1.44, 16.63], [-1.25, -0.72, 16.63], [-1.24, -0.71, 20.0], [0.01, -1.43, 20.0], [0.01, -1.42, 23.36], [-1.24, -0.7, 23.34], [1.27, -9.39, 6.71], [2.52, -10.11, 6.71], [2.49, -10.12, 10.03], [1.24, -9.4, 10.03], [1.25, -9.39, 13.4], [2.5, -10.11, 13.4], [2.5, -10.11, 16.63], [1.25, -9.39, 16.63], [1.26, -9.38, 19.99], [2.51, -10.1, 19.99], [2.51, -10.09, 23.3], [1.26, -9.37, 23.3], [-3.74, -9.39, 6.71], [-2.49, -10.11, 6.71], [-2.51, -10.12, 10.03], [-3.76, -9.4, 10.03], [-3.75, -9.39, 13.4], [-2.5, -10.11, 13.4], [-2.5, -10.11, 16.63], [-3.75, -9.39, 16.63], [-3.74, -9.38, 19.99], [-2.49, -10.1, 19.99], [-2.49, -10.09, 23.32], [-3.75, -9.37, 23.29], [0.78, -7.93, 43.69], [-4.85, -6.05, 42.55], [-1.09, -9.24, 41.91], [-2.97, -4.25, 41.26], [-2.97, -7.32, 40.59], [-2.97, -10.44, 40.07], [-4.84, -5.19, 39.21], [-1.09, -8.77, 38.53], [-4.84, -2.45, 38.2], [0.79, -6.75, 37.56], [-6.72, -0.44, 37.26], [0.79, -3.98, 36.6], [-1.09, -9.66, 35.72], [-4.84, -1.89, 35.15], [-4.84, -4.96, 34.59], [-2.97, -10.63, 33.71], [0.79, -3.34, 33.05], [0.79, -7.87, 32.74], [-4.84, -1.33, 32.11], [-4.84, -5.85, 31.77], [-1.09, -9.42, 31.09], [-2.97, -4.17, 30.24], [0.79, -7.3, 29.73], [-2.96, -10.37, 29.05], [-4.84, -5.37, 28.4], [-1.09, -8.56, 27.76], [0.78, -6.68, 26.63], [-2.97, -7.93, 43.69], [-1.09, -6.05, 42.55], [2.66, -9.24, 41.91], [0.78, -4.25, 41.26], [0.79, -7.32, 40.59], [0.79, -10.44, 40.07], [-1.09, -5.19, 39.21], [2.66, -8.77, 38.53], [-1.09, -2.45, 38.2], [-2.97, -6.75, 37.56], [-2.97, -0.44, 37.26], [-2.97, -3.98, 36.6], [2.66, -9.66, 35.72], [-1.09, -1.89, 35.15], [-1.09, -4.96, 34.59], [0.79, -10.63, 33.71], [-2.97, -3.34, 33.05], [-2.97, -7.87, 32.74], [-1.09, -1.32, 32.11], [-1.09, -5.85, 31.77], [2.67, -9.42, 31.09], [0.79, -4.18, 30.24], [-2.96, -7.3, 29.73], [0.78, -10.37, 29.05], [-1.09, -5.37, 28.39], [2.66, -8.56, 27.78], [-2.97, -6.68, 26.62]], "relaxed_positions_A": [[-2.49, -7.22, 6.71], [-1.23, -7.95, 6.71], [-1.26, -7.96, 10.03], [-2.51, -7.23, 10.03], [-2.5, -7.22, 13.4], [-1.25, -7.95, 13.4], [-1.25, -7.95, 16.63], [-2.5, -7.22, 16.63], [-2.49, -7.21, 19.94], [-1.24, -7.93, 19.94], [-1.24, -7.92, 23.21], [-2.49, -7.2, 23.17], [-3.74, -5.06, 6.71], [-2.49, -5.78, 6.71], [-2.51, -5.79, 10.03], [-3.76, -5.07, 10.03], [-3.75, -5.06, 13.4], [-2.5, -5.78, 13.4], [-2.5, -5.78, 16.63], [-3.75, -5.06, 16.63], [-3.74, -5.04, 19.94], [-2.49, -5.76, 19.94], [-2.49, -5.76, 23.2], [-3.74, -5.04, 23.23], [-4.99, -2.89, 6.71], [-3.74, -3.61, 6.71], [-3.76, -3.62, 10.03], [-5.01, -2.9, 10.03], [-5.0, -2.89, 13.4], [-3.75, -3.61, 13.4], [-3.75, -3.61, 16.63], [-5.0, -2.89, 16.63], [-4.99, -2.88, 19.96], [-3.74, -3.6, 19.95], [-3.74, -3.59, 23.28], [-4.99, -2.87, 23.3], [-6.24, -0.72, 6.71], [-4.99, -1.44, 6.71], [-5.01, -1.45, 10.03], [-6.27, -0.73, 10.03], [-6.26, -0.72, 13.4], [-5.0, -1.44, 13.4], [-5.0, -1.44, 16.63], [-6.26, -0.72, 16.63], [-6.25, -0.71, 19.96], [-4.99, -1.43, 19.96], [-4.99, -1.42, 23.32], [-6.25, -0.7, 23.32], [0.02, -7.22, 6.71], [1.27, -7.95, 6.71], [1.24, -7.96, 10.03], [-0.01, -7.23, 10.03], [0.0, -7.22, 13.4], [1.25, -7.95, 13.4], [1.25, -7.95, 16.63], [0.0, -7.22, 16.63], [0.01, -7.21, 19.94], [1.26, -7.93, 19.94], [1.26, -7.92, 23.22], [0.01, -7.2, 23.18], [-1.23, -5.06, 6.71], [0.02, -5.78, 6.71], [-0.01, -5.79, 10.03], [-1.26, -5.07, 10.03], [-1.25, -5.06, 13.4], [0.0, -5.78, 13.4], [0.0, -5.78, 16.63], [-1.25, -5.06, 16.63], [-1.24, -5.04, 19.94], [0.01, -5.76, 19.94], [0.01, -5.76, 23.21], [-1.24, -5.04, 23.23], [-2.49, -2.89, 6.71], [-1.23, -3.61, 6.71], [-1.26, -3.62, 10.03], [-2.51, -2.9, 10.03], [-2.5, -2.89, 13.4], [-1.25, -3.61, 13.4], [-1.25, -3.61, 16.63], [-2.5, -2.89, 16.63], [-2.49, -2.88, 19.96], [-1.24, -3.6, 19.95], [-1.24, -3.59, 23.28], [-2.49, -2.87, 23.3], [-3.74, -0.72, 6.71], [-2.49, -1.44, 6.71], [-2.51, -1.45, 10.03], [-3.76, -0.73, 10.03], [-3.75, -0.72, 13.4], [-2.5, -1.44, 13.4], [-2.5, -1.44, 16.63], [-3.75, -0.72, 16.63], [-3.74, -0.71, 19.96], [-2.49, -1.43, 19.96], [-2.49, -1.42, 23.31], [-3.74, -0.7, 23.32], [-1.23, -9.39, 6.71], [0.02, -10.11, 6.71], [-0.01, -10.12, 10.03], [-1.26, -9.4, 10.03], [-1.25, -9.39, 13.4], [0.0, -10.11, 13.4], [0.0, -10.11, 16.63], [-1.25, -9.39, 16.63], [-1.24, -9.38, 19.95], [0.01, -10.1, 19.96], [0.01, -10.09, 23.29], [-1.24, -9.37, 23.28], [-4.99, -7.22, 6.71], [-3.74, -7.95, 6.71], [-3.76, -7.96, 10.03], [2.49, -7.23, 10.03], [2.5, -7.22, 13.4], [-3.75, -7.95, 13.4], [-3.75, -7.95, 16.63], [2.5, -7.22, 16.63], [-4.99, -7.21, 19.94], [-3.74, -7.93, 19.94], [-3.74, -7.92, 23.22], [-4.99, -7.2, 23.21], [1.27, -5.06, 6.71], [-4.99, -5.78, 6.71], [-5.01, -5.79, 10.03], [1.24, -5.07, 10.03], [1.25, -5.06, 13.4], [-5.0, -5.78, 13.4], [-5.0, -5.78, 16.63], [1.25, -5.06, 16.63], [1.26, -5.04, 19.94], [-5.0, -5.76, 19.94], [-4.99, -5.76, 23.22], [1.26, -5.04, 23.23], [0.02, -2.89, 6.71], [-6.24, -3.61, 6.71], [1.24, -3.62, 10.03], [-0.01, -2.9, 10.03], [0.0, -2.89, 13.4], [-6.26, -3.61, 13.4], [-6.26, -3.61, 16.63], [0.0, -2.89, 16.63], [0.01, -2.88, 19.96], [-6.25, -3.6, 19.95], [-6.25, -3.59, 23.28], [0.01, -2.87, 23.3], [-1.23, -0.72, 6.71], [0.02, -1.44, 6.71], [-0.01, -1.45, 10.03], [-1.26, -0.73, 10.03], [-1.25, -0.72, 13.4], [0.0, -1.44, 13.4], [0.0, -1.44, 16.63], [-1.25, -0.72, 16.63], [-1.24, -0.71, 19.96], [0.01, -1.43, 19.96], [0.01, -1.42, 23.32], [-1.24, -0.7, 23.32], [1.27, -9.39, 6.71], [2.52, -10.11, 6.71], [2.49, -10.12, 10.03], [1.24, -9.4, 10.03], [1.25, -9.39, 13.4], [2.5, -10.11, 13.4], [2.5, -10.11, 16.63], [1.25, -9.39, 16.63], [1.26, -9.38, 19.95], [2.51, -10.1, 19.96], [2.51, -10.09, 23.29], [1.26, -9.37, 23.27], [-3.74, -9.39, 6.71], [-2.49, -10.11, 6.71], [-2.51, -10.12, 10.03], [-3.76, -9.4, 10.03], [-3.75, -9.39, 13.4], [-2.5, -10.11, 13.4], [-2.5, -10.11, 16.63], [-3.75, -9.39, 16.63], [-3.74, -9.38, 19.95], [-2.49, -10.1, 19.96], [-2.49, -10.09, 23.29], [-3.74, -9.37, 23.27], [0.78, -7.94, 43.67], [-4.86, -6.05, 42.52], [-1.1, -9.25, 41.89], [-2.98, -4.26, 41.24], [-2.98, -7.33, 40.56], [-2.98, -10.45, 40.05], [-4.85, -5.2, 39.19], [-1.1, -8.78, 38.5], [-4.85, -2.46, 38.17], [0.78, -6.76, 37.54], [-6.73, -0.45, 37.23], [0.78, -3.99, 36.58], [-1.1, -9.67, 35.69], [-4.85, -1.9, 35.13], [-4.85, -4.97, 34.56], [-2.98, -10.64, 33.68], [0.78, -3.35, 33.02], [0.78, -7.88, 32.72], [-4.85, -1.33, 32.08], [-4.85, -5.85, 31.73], [-1.1, -9.43, 31.09], [-2.97, -4.17, 30.22], [0.78, -7.29, 29.68], [-2.97, -10.38, 29.04], [-4.85, -5.33, 28.37], [-1.1, -8.6, 27.72], [0.78, -6.7, 26.63], [-2.98, -7.94, 43.67], [-1.1, -6.05, 42.52], [2.65, -9.25, 41.89], [0.78, -4.26, 41.24], [0.78, -7.33, 40.56], [0.78, -10.45, 40.05], [-1.1, -5.2, 39.19], [2.65, -8.78, 38.5], [-1.1, -2.46, 38.17], [-2.97, -6.76, 37.54], [-2.98, -0.45, 37.23], [-2.98, -3.99, 36.58], [2.66, -9.67, 35.69], [-1.1, -1.9, 35.13], [-1.1, -4.97, 34.56], [0.78, -10.64, 33.68], [-2.98, -3.35, 33.02], [-2.97, -7.88, 32.72], [-1.09, -1.33, 32.08], [-1.09, -5.85, 31.73], [2.66, -9.43, 31.09], [0.78, -4.17, 30.22], [-2.98, -7.29, 29.68], [0.78, -10.38, 29.04], [-1.09, -5.33, 28.37], [2.66, -8.61, 27.72], [-2.98, -6.7, 26.63]], "largest_force_eV_per_A": 0.031}, "run_times": ["structure search with the learned potential PET-MAD and D3 (234 atoms): 1,000 s on 16 vCPUs (AMD EPYC).", "r²SCAN+rVV10 potentials and edges of a bulk crystal in our DFT code (4 atoms): 3 s on 16 vCPUs (AMD EPYC).", "HSE06 band edges of a bulk crystal in our DFT code (4 atoms): 4 s on 16 vCPUs (AMD EPYC).", "r²SCAN+rVV10 relaxation of a slab in our DFT code, 3 runs (54 to 234 atoms): 58 to 848 s each on 16 vCPUs (AMD EPYC, Intel Xeon).", "r²SCAN+rVV10 single point of a slab in our DFT code (234 atoms): 222 s on 60 vCPUs (AMD EPYC).", "r²SCAN+rVV10 single point of a slab in our DFT code, 2 runs (54 to 180 atoms): 94 to 119 s each on 16 vCPUs (AMD EPYC)."]}